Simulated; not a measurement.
{"formula": "NiVTe5", "space_group": "Cmcm", "property": "altermagnetism and spin splitting", "method": {"name": "r²SCAN+rVV10", "program": "dft", "known_error": "Its classing of a given order agreed with a second analysis for all 137 antiferromagnets in our tests, so it is as sure as the calculated order and structure."}, "notes": ["The values leave out spin–orbit coupling.", "The remaining notes are on the crystal's structure and ground state.", "r²SCAN+rVV10 can give a metal moments that are too large, or that the real one lacks, and can choose the wrong order."], "values": {"is_altermagnet": false, "largest_spin_moment_within_a_sphere_μB": 0.94}, "structure": {"cell": {"a": 3.633, "b": 12.979, "c": 15.016}, "sites": [["Ni", "4a", 0, 0, 0], ["V", "4c", 0, 0.4865, 0.25], ["Te", "4c", 0, 0.8297, 0.25], ["Te", "8f", 0, 0.0981, 0.1461], ["Te", "8f", 0, 0.3937, 0.0772]], "relaxed_in": "r²SCAN+rVV10", "starting_structure": "a guess, made by putting other elements into another crystal's structure, and relaxing or resizing it with learned potentials"}, "ground_state": {"method": "r²SCAN+rVV10", "program": "dft", "energy_above_hull_meV_per_atom": 77, "magnetic_order": "antiferromagnetic"}, "notes_on_the_results": {"notes": ["In the calculated order, spins are opposed in all of the V–V pairs at 3.63 Å. The real crystal's pattern can be another.", "It isn't an altermagnet, since a translation takes one spin's atoms to the other's, which makes the two spins' bands the same at every k-point. None of the orders that were searched is one."]}}